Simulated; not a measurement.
{"formula": "Ba9SrTi10O30", "space_group": "P4", "property": "the electronic and static permittivities, Born charges and optical vibrations at Γ", "method": {"name": "the dielectric response, starting from the crystal as relaxed in r²SCAN+D3", "program": "our DFT code", "run_in": "r²SCAN+D3", "as_run": ["Our DFT code calculated the response to a field and the vibrations at Γ by perturbation theory in r²SCAN+D3, for the relaxed crystal."], "by_quantity": ["birefringence: r²SCAN+D3, of the electrons alone, at long wavelengths; in size", "refractive index: r²SCAN+D3, of the electrons alone, at long wavelengths"], "in_general": "Perturbation theory gives the electronic permittivity and, except in most magnets, the Born charges. Where it can't take the ground state's functional, another stands in. Harmonic vibrations give the ions' part. Against measurements, r²SCAN's electronic permittivity was typically 5% off (HSE06's 2%), at worst 31% high or 66% low, and the top frequency 3%. Across 120 crystals, r²SCAN's static permittivity was typically 4% off below 20, and 21% above. Our DFT code gives the electrons' response and force constants. A repeat uses VASP. Our own scripts take slopes where runs give only forces or Berry phases, impose symmetry and sum rules, find the modes, and apply Gonze and Lee's formulas.", "caveats": ["But for a few atoms, the crystal's cell is nearly 10 copies of a smaller one. The smaller cell's bands and phonon branches are folded into this one's zone, so a gap may be direct, or a state or mode lie at Γ, only by that folding.", "The real crystal has Ba and Sr at random. This is an ordered model of it, in a supercell of ten formula units."]}, "notes": ["Our DFT code calculated the response to a field and the vibrations at Γ by perturbation theory in r²SCAN+D3, for the relaxed crystal.", "But for a few atoms, the crystal's cell is nearly 10 copies of a smaller one. The smaller cell's bands and phonon branches are folded into this one's zone, so a gap may be direct, or a state or mode lie at Γ, only by that folding."], "caution": "Some of these results are doubtful; see the notes after them.", "structure": {"cell": {"a": 8.852, "c": 8.105}, "sites": [["Ba", "1a", 0, 0, 0], ["Ba", "4d", 0.1995, 0.4007, -0.0005], ["Ba", "4d", 0.1997, 0.4005, 0.4999], ["Sr", "1a", 0, 0, 0.4937], ["Ti", "1b", 0.5, 0.5, 0.2418], ["Ti", "1b", 0.5, 0.5, 0.7413], ["Ti", "4d", 0.0997, 0.7013, 0.243], ["Ti", "4d", 0.0993, 0.7021, 0.74], ["O", "1b", 0.5, 0.5, 0.0148], ["O", "1b", 0.5, 0.5, 0.5147], ["O", "2c", 0, 0.5, 0.2599], ["O", "2c", 0, 0.5, 0.7566], ["O", "4d", 0.0986, 0.1975, 0.2624], ["O", "4d", 0.099, 0.1986, 0.7572], ["O", "4d", 0.0995, 0.7013, 0.0159], ["O", "4d", 0.0988, 0.7049, 0.5139], ["O", "4d", 0.3003, 0.6011, 0.259], ["O", "4d", 0.3, 0.6011, 0.758]], "relaxed_in": "r²SCAN+D3", "starting_structure": "a guess, made by putting Sr on some of the Ba sites of a supercell of BaTiO3"}, "values": {"electronic_permittivity": 5.55, "static_permittivity": null, "refractive_index": 2.357, "birefringence": 0.125, "lowest_optical_vibration_at_Γ_in_cm⁻¹": -116, "highest_vibration_at_Γ_without_the_longitudinal_shift_in_cm⁻¹": 781, "highest_vibration_at_Γ_with_the_longitudinal_shift_in_cm⁻¹": 781}, "notes_on_the_results": {"notes": ["Electronic permittivity ε∞, with the ions held: 5.75 in the plane of a and b and 5.17 along c, with a mean of 5.55. Well below the gap and above the vibrations, the mean gives a refractive index of 2.357, and the birefringence is 0.125, with the lower index for a field along c.", "Born charges in e, as means over directions, with their range over an element's sites: Ba +2.76, Sr +2.57, Ti +6.46 to +6.49, O −3.19 to −2.85.", "The static permittivity is too unsure to count as a result. A vibration at Γ is imaginary, at 116i cm⁻¹, so in r²SCAN+D3 the crystal would distort, unless zero-point motion or heat holds it. The ions' response holds only at a minimum. From the electrons and the real vibrations alone, the static permittivity would be 8.89 in the plane of a and b and 26.1 along c, with a mean of 14.6.", "Optical vibrations at Γ, without the longitudinal shift, run from 116i to 781 cm⁻¹, and number 147. Other imaginary ones lie at 84i cm⁻¹. The lowest one's kinetic energy is 54% O and 46% Ti, and the highest one's 93% O. With the field that a long polar wave brings, the polar vibrations reach 776 cm⁻¹ at most, so the highest frequency is still the 781 of one that isn't polar.", "By site, the lowest vibration's kinetic energy is 19% Ti3 and 18% Ti4."], "on_the_method": {"caveats": ["The static permittivity is too unsure to count as a result. A vibration at Γ is imaginary, at 116i cm⁻¹, so in r²SCAN+D3 the crystal would distort, unless zero-point motion or heat holds it.", "Other imaginary ones lie at 84i cm⁻¹."]}}, "run_times": {"this_calculation": ["Our DFT code, r²SCAN+D3 DFPT Γ-point phonons, permittivity and Born charges with their ground state (50 atoms, 36 k-points, 4×4×4 k-mesh for the field's response in a reduced basis): 2.0 h on 16 vCPUs (AMD EPYC)."]}}